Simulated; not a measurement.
{"material": "Fm-3m Mg₂Ge(110) on Ibam Ba₂ZnAs₂(010)", "family": "junctions of semiconductors and insulators", "design": {"substrate": "Ba2ZnAs2", "film": "Mg2Ge", "fit": 1}, "method": "One abrupt interface between two stoichiometric slabs in vacuum, at 0 K, with the film strained to the substrate. Indices are on the axes of each space group's standard setting. Each crystal was relaxed beforehand in r²SCAN+rVV10 in VASP. The learned potential PET-MAD ranked its faces and endings, and with D3 chose the arrangement, and but for magnetic metals and some other magnets set the film's thinning and inner displacements and each slab's far face, which DFT holds as they are. r²SCAN+rVV10 in our DFT code (PAW, 480 eV, dipole correction) relaxed up to 6 Å on each side of the interface, and the same atoms of each slab alone, for up to three pairs of endings. The values are those of the pair with the highest work of separation less the cost of its two cuts, which is the potential's less what the bare slabs gain in DFT. Band edges are those of the unstrained bulk crystals in HSE06, plus any spin–orbit shift from r²SCAN in VASP, lined up by the atoms' potentials in each slab's middle, and followed to the interface along any field there.", "check_against_measurements": {"summary": "The valence offsets were compared with published measurements on 103 pairs, whatever face was measured, and the conduction offsets on 40, many of them derived from measured gaps. They were 0.91 and 0.93 eV off (root mean square). Half of the valence offsets were within 0.38 eV, but 19 missed by over 1 eV, and the worst by 3.9 eV. Sorted afterwards, those with a face that is said to be made neutral by a partly filled plane, or with a warning of a field, did no better than predicting no change, and those with a gap of over 6 eV were about 1.2 eV off. The work and the dipole are unchecked. About a fifth of the library was added after this comparison: most of its magnets, ordered alloys and semimetals, every crystal of over 24 atoms, and those with Pr, Nd or a noble gas.", "properties": {"valence offset": {"bar": "missed, with a mean error in a change of 0.92 eV, against a bar of 0.35 and 1.76 for predicting no change", "least_change_taken_as_resolved": "0.95 eV"}, "conduction offset": {"bar": "missed, with a mean error in a change of 0.70 eV, against a bar of 0.35 and 1.42 for predicting no change", "least_change_taken_as_resolved": "0.95 eV"}}}, "known_limit": "Our DFT code often warns that a k-mesh, which is shifted off Γ, lacks the crystal's symmetry. For 107 bulk crystals with that warning, the HSE06 gaps were within 0.1 eV of VASP's. Its effect on the slabs is untested.", "warnings": ["Nothing tests how far the two crystals would react in time, or whether this interface could be grown. Other faces, endings or oxygen contents can give very different values."], "caution": "Some of these results are doubtful; see the notes after them.", "substrate": {"formula": "Ba2ZnAs2", "space_group": "Ibam", "lattice_lengths_A": [6.881, 13.437, 6.543], "face": "(010)", "cells_in_the_ending": 1, "outer_planes_before_relaxing": "Ba₂, As₂ at 0.4 Å, Zn₂ at 1.9 Å", "on_the_relaxed_bare_face": "each element's outermost atom lies at a depth of 0.0 Å for Ba, 0.4 Å for As and 1.9 Å for Zn", "hse06_gap_eV": 1.12, "r2scan_rvv10_gap_without_spin_orbit_coupling_eV": 0.87, "spin_orbit_coupling_included": true, "bare_ionisation_energy_eV": 2.94, "bare_electron_affinity_eV": 1.83}, "film": {"formula": "Mg2Ge", "space_group": "Fm-3m", "lattice_lengths_A": [6.343, 6.343, 6.343], "face": "(110)", "cells_in_the_ending": 1, "outer_planes_before_relaxing": "Mg₂Ge, Mg₂Ge at 2.2 Å", "on_the_relaxed_bare_face": "each element's outermost atom lies at a depth of 0.0 Å for Ge and 0.1 Å for Mg", "note": "The lattice lengths are the unstrained crystal's, and the bare levels the strained film's.", "hse06_gap_eV": 0.42, "r2scan_rvv10_gap_without_spin_orbit_coupling_eV": 0.39, "spin_orbit_coupling_included": true, "bare_ionisation_energy_eV": 4.21, "bare_electron_affinity_eV": 3.79}, "fit": "3 cells of Mg₂Ge(110) on 2 of Ba₂ZnAs₂(010), with [001] along [001], in 90.0 Å² and 170 atoms; the film is strained by +3.2% and +2.3% in the plane and −1.2% along its normal", "values": {"valence_offset_eV": 0.43, "conduction_offset_eV": -0.27, "work_of_separation_J_per_m2": 0.65, "shortest_distance_across_A": 2.82, "interface_dipole_eV": 1.7, "alignment": "straddling (type I), with the lower conduction edge in Mg₂Ge and the higher valence edge in Mg₂Ge"}, "standard_errors": {}, "definitions": {"valence_offset_eV": "The film's valence edge less the substrate's.", "conduction_offset_eV": "The film's conduction edge less the substrate's.", "work_of_separation_J_per_m2": "The energy to part the interface into two relaxed slabs, with the film still strained.", "shortest_distance_across_A": "The shortest distance between an atom of the substrate and one of the film.", "interface_dipole_eV": "How far joining raises the film's levels against the substrate's, from where a common vacuum level puts them."}, "search": ["the learned potential PET-MAD, with D3's dispersion, relaxed 32 placings, and has a work of separation of 0.71 J/m² for this one", "Ba₂ZnAs₂ ends, before relaxing and in one cell of its face, in Ba₂, As₂ at 0.4 Å, Zn₂ at 1.9 Å", "Mg₂Ge ends, before relaxing and in one cell of its face, in Mg₂Ge, Mg₂Ge at 2.2 Å"], "other_endings": [], "bonding": "shortest distance across 2.82 Å (Mg–As, the film's atom first); contacts within 1.17 times their covalent radii and 0.7 Å of both atoms' shortest: Mg–As 4.4 per nm² at 2.82–2.84 Å, Ge–Ba 6.7 per nm² at 3.24–3.80 Å, Mg–Ba 2.2 per nm² at 3.49–3.50 Å", "structure": {"cell_A": [[6.543, 0.0, 0.0], [0.0, 13.761, 0.0], [0.0, 0.0, 60.48]], "symbols": "Ba Ba As As Zn Zn As As Ba Ba Ba Ba As As Zn Zn As As Ba Ba Ba Ba As As Zn Zn As As Ba Ba Ba Ba As As Zn Zn As As Ba Ba Ba Ba As As Zn Zn As As Ba Ba Ba Ba As As Zn Zn As As Ba Ba Ba Ba As As Zn Zn As As Ba Ba Ba Ba As As Zn Zn As As Ba Ba Mg Mg Ge Mg Mg Ge Mg Mg Ge Mg Mg Ge Mg Mg Ge Mg Mg Ge Mg Mg Ge Mg Mg Ge Mg Mg Ge Mg Mg Ge Mg Mg Ge Mg Mg Ge Mg Mg Ge Mg Mg Ge Mg Mg Ge Mg Mg Ge Mg Mg Ge Mg Mg Ge Mg Mg Ge Mg Mg Ge Mg Mg Ge Mg Mg Ge Mg Mg Ge Mg Mg Ge Mg Mg Ge Mg Mg Ge Mg Mg Ge Mg Mg Ge Mg Mg Ge Mg Mg Ge", "substrate_atoms": 80, "positions_from_the_learned_potential_A": [[6.54, 5.43, 7.05], [3.27, 1.46, 7.05], [3.27, 4.83, 7.5], [6.54, 2.06, 7.5], [1.64, 3.45, 8.94], [4.91, 3.45, 8.94], [3.27, 2.05, 10.33], [6.54, 4.84, 10.33], [6.54, 1.34, 10.79], [3.27, 5.55, 10.79], [3.27, 2.1, 13.73], [0.0, 4.78, 13.73], [6.54, 1.39, 14.16], [3.27, 5.5, 14.16], [4.91, 6.88, 15.6], [1.64, 6.88, 15.6], [0.0, 5.5, 17.05], [3.27, 1.39, 17.05], [3.27, 4.78, 17.47], [6.54, 2.1, 17.47], [0.0, 5.54, 20.45], [3.27, 1.34, 20.45], [3.27, 4.83, 20.87], [6.54, 2.06, 20.87], [1.64, 3.44, 22.32], [4.91, 3.44, 22.32], [3.27, 2.06, 23.76], [0.0, 4.83, 23.76], [6.54, 1.34, 24.19], [3.27, 5.54, 24.19], [3.29, 2.13, 27.12], [0.03, 4.83, 27.14], [6.52, 1.41, 27.5], [3.31, 5.52, 27.68], [4.92, 0.02, 28.99], [1.64, 0.01, 28.9], [0.12, 5.45, 30.48], [3.22, 1.29, 30.43], [3.41, 4.85, 31.07], [0.06, 2.18, 30.66], [6.54, 12.31, 7.05], [3.27, 8.34, 7.05], [3.27, 11.71, 7.5], [6.54, 8.94, 7.5], [1.64, 10.33, 8.94], [4.91, 10.33, 8.94], [3.27, 8.93, 10.33], [6.54, 11.72, 10.33], [6.54, 8.22, 10.79], [3.27, 12.43, 10.79], [3.27, 8.98, 13.73], [0.0, 11.66, 13.73], [6.54, 8.27, 14.16], [3.27, 12.38, 14.16], [4.91, 13.76, 15.6], [1.64, 13.76, 15.6], [0.0, 12.38, 17.05], [3.27, 8.27, 17.05], [3.27, 11.66, 17.47], [6.54, 8.98, 17.47], [0.0, 12.42, 20.45], [3.27, 8.22, 20.45], [3.27, 11.71, 20.87], [6.54, 8.94, 20.87], [1.64, 10.32, 22.32], [4.91, 10.32, 22.32], [3.27, 8.94, 23.76], [0.0, 11.71, 23.76], [6.54, 8.22, 24.19], [3.27, 12.42, 24.19], [3.25, 8.95, 27.13], [6.53, 11.65, 27.12], [6.51, 8.27, 27.68], [3.31, 12.39, 27.49], [4.91, 6.89, 29.08], [1.64, 6.89, 29.11], [0.07, 12.49, 30.43], [3.17, 8.33, 30.49], [3.24, 11.61, 30.66], [6.42, 8.95, 31.06], [3.11, 6.9, 53.34], [0.18, 6.9, 53.34], [1.65, 9.19, 53.43], [0.03, 9.2, 51.24], [3.27, 9.2, 51.24], [4.92, 6.9, 51.28], [3.28, 6.9, 49.0], [0.02, 6.9, 49.0], [1.65, 9.2, 49.0], [0.01, 9.2, 46.79], [3.29, 9.2, 46.79], [4.93, 6.9, 46.79], [3.28, 6.9, 44.57], [0.02, 6.9, 44.57], [1.65, 9.2, 44.57], [0.01, 9.2, 42.36], [3.29, 9.2, 42.36], [4.93, 6.9, 42.36], [3.28, 6.9, 40.14], [0.02, 6.9, 40.14], [1.65, 9.2, 40.14], [6.53, 9.21, 37.92], [3.29, 9.25, 37.94], [4.93, 6.9, 38.0], [3.24, 7.04, 35.84], [0.07, 6.76, 35.83], [1.63, 9.21, 35.68], [5.81, 9.19, 34.52], [3.17, 8.87, 33.22], [4.92, 6.9, 33.71], [3.11, 11.49, 53.34], [0.18, 11.49, 53.34], [1.65, 0.02, 53.43], [0.03, 0.02, 51.24], [3.27, 0.02, 51.24], [4.92, 11.49, 51.28], [3.28, 11.49, 49.0], [0.02, 11.49, 49.0], [1.65, 0.02, 49.0], [0.01, 0.02, 46.79], [3.29, 0.02, 46.79], [4.93, 11.49, 46.79], [3.28, 11.49, 44.57], [0.02, 11.49, 44.57], [1.65, 0.02, 44.57], [0.01, 0.02, 42.36], [3.29, 0.02, 42.36], [4.93, 11.49, 42.36], [3.28, 11.49, 40.14], [0.02, 11.49, 40.14], [1.65, 0.02, 40.14], [0.02, 0.07, 37.91], [3.29, 13.73, 37.91], [4.92, 11.51, 37.95], [3.2, 11.49, 35.62], [6.49, 11.68, 35.7], [1.65, 0.02, 35.48], [6.46, 13.34, 33.11], [3.37, 0.46, 33.1], [4.74, 11.36, 33.53], [3.11, 2.31, 53.34], [0.18, 2.31, 53.34], [1.65, 4.6, 53.43], [0.03, 4.61, 51.24], [3.27, 4.61, 51.24], [4.92, 2.32, 51.28], [3.28, 2.32, 49.0], [0.02, 2.32, 49.0], [1.65, 4.61, 49.0], [0.01, 4.61, 46.79], [3.29, 4.61, 46.79], [4.93, 2.32, 46.79], [3.28, 2.32, 44.57], [0.02, 2.32, 44.57], [1.65, 4.61, 44.57], [0.01, 4.61, 42.36], [3.29, 4.61, 42.36], [4.93, 2.32, 42.36], [3.28, 2.32, 40.14], [0.02, 2.32, 40.14], [1.65, 4.61, 40.14], [0.02, 4.55, 37.94], [3.32, 4.6, 37.92], [4.93, 2.29, 37.95], [3.35, 2.12, 35.71], [0.1, 2.31, 35.62], [1.68, 4.58, 35.67], [0.12, 4.93, 33.2], [4.05, 4.6, 34.54], [5.1, 2.44, 33.52]], "relaxed_positions_A": [[6.54, 5.43, 7.05], [3.27, 1.46, 7.05], [3.27, 4.83, 7.5], [6.54, 2.06, 7.5], [1.64, 3.45, 8.94], [4.91, 3.45, 8.94], [3.27, 2.05, 10.33], [6.54, 4.84, 10.33], [6.54, 1.34, 10.79], [3.27, 5.55, 10.79], [3.27, 2.1, 13.73], [0.0, 4.78, 13.73], [6.54, 1.39, 14.16], [3.27, 5.5, 14.16], [4.91, 6.88, 15.6], [1.64, 6.88, 15.6], [0.0, 5.5, 17.05], [3.27, 1.39, 17.05], [3.27, 4.78, 17.47], [6.54, 2.1, 17.47], [0.0, 5.54, 20.45], [3.27, 1.34, 20.45], [3.27, 4.83, 20.87], [6.54, 2.06, 20.87], [1.64, 3.44, 22.32], [4.91, 3.44, 22.32], [3.27, 2.06, 23.76], [0.0, 4.83, 23.76], [6.54, 1.34, 24.19], [3.27, 5.54, 24.19], [3.29, 2.13, 27.17], [0.02, 4.82, 27.16], [6.52, 1.4, 27.49], [3.31, 5.51, 27.66], [4.92, 0.01, 28.99], [1.64, 0.01, 28.92], [0.11, 5.44, 30.47], [3.22, 1.3, 30.44], [3.42, 4.85, 31.08], [0.07, 2.17, 30.67], [6.54, 12.31, 7.05], [3.27, 8.34, 7.05], [3.27, 11.71, 7.5], [6.54, 8.94, 7.5], [1.64, 10.33, 8.94], [4.91, 10.33, 8.94], [3.27, 8.93, 10.33], [6.54, 11.72, 10.33], [6.54, 8.22, 10.79], [3.27, 12.43, 10.79], [3.27, 8.98, 13.73], [0.0, 11.66, 13.73], [6.54, 8.27, 14.16], [3.27, 12.38, 14.16], [4.91, 13.76, 15.6], [1.64, 13.76, 15.6], [0.0, 12.38, 17.05], [3.27, 8.27, 17.05], [3.27, 11.66, 17.47], [6.54, 8.98, 17.47], [0.0, 12.42, 20.45], [3.27, 8.22, 20.45], [3.27, 11.71, 20.87], [6.54, 8.94, 20.87], [1.64, 10.32, 22.32], [4.91, 10.32, 22.32], [3.27, 8.94, 23.76], [0.0, 11.71, 23.76], [6.54, 8.22, 24.19], [3.27, 12.42, 24.19], [3.26, 8.96, 27.16], [6.54, 11.65, 27.17], [6.52, 8.27, 27.66], [3.31, 12.38, 27.49], [4.91, 6.89, 29.08], [1.64, 6.89, 29.1], [0.07, 12.48, 30.44], [3.17, 8.34, 30.47], [3.23, 11.62, 30.67], [6.41, 8.94, 31.07], [3.11, 6.9, 53.38], [0.18, 6.9, 53.38], [1.65, 9.19, 53.48], [0.03, 9.19, 51.28], [3.27, 9.19, 51.28], [4.92, 6.9, 51.33], [3.28, 6.9, 49.05], [0.02, 6.9, 49.05], [1.65, 9.19, 49.05], [0.01, 9.19, 46.83], [3.29, 9.19, 46.83], [4.92, 6.9, 46.83], [3.28, 6.9, 44.62], [0.02, 6.9, 44.62], [1.65, 9.19, 44.62], [0.01, 9.19, 42.4], [3.29, 9.19, 42.4], [4.92, 6.9, 42.4], [3.28, 6.9, 40.18], [0.02, 6.9, 40.18], [1.65, 9.19, 40.18], [6.53, 9.2, 37.94], [3.29, 9.25, 37.97], [4.92, 6.9, 38.03], [3.25, 7.04, 35.85], [0.05, 6.76, 35.85], [1.63, 9.21, 35.69], [5.84, 9.18, 34.51], [3.18, 8.89, 33.25], [4.92, 6.9, 33.7], [3.11, 11.48, 53.38], [0.18, 11.48, 53.38], [1.65, 0.01, 53.48], [0.03, 0.02, 51.28], [3.27, 0.02, 51.28], [4.92, 11.49, 51.33], [3.28, 11.49, 49.05], [0.02, 11.49, 49.05], [1.65, 0.02, 49.05], [0.01, 0.02, 46.83], [3.29, 0.02, 46.83], [4.92, 11.49, 46.83], [3.28, 11.49, 44.62], [0.02, 11.49, 44.62], [1.65, 0.02, 44.62], [0.01, 0.02, 42.4], [3.29, 0.02, 42.4], [4.92, 11.49, 42.4], [3.28, 11.49, 40.18], [0.02, 11.49, 40.18], [1.65, 0.02, 40.18], [0.01, 0.06, 37.94], [3.29, 13.73, 37.94], [4.92, 11.51, 37.97], [3.22, 11.5, 35.63], [6.51, 11.66, 35.73], [1.65, 0.02, 35.49], [6.46, 13.35, 33.14], [3.38, 0.45, 33.14], [4.75, 11.33, 33.52], [3.11, 2.31, 53.38], [0.18, 2.31, 53.38], [1.65, 4.6, 53.48], [0.03, 4.6, 51.28], [3.27, 4.6, 51.28], [4.92, 2.31, 51.33], [3.28, 2.31, 49.05], [0.02, 2.31, 49.05], [1.65, 4.6, 49.05], [0.01, 4.6, 46.83], [3.29, 4.61, 46.83], [4.92, 2.31, 46.83], [3.28, 2.31, 44.62], [0.02, 2.31, 44.62], [1.65, 4.6, 44.62], [0.01, 4.6, 42.4], [3.29, 4.61, 42.4], [4.92, 2.31, 42.4], [3.28, 2.31, 40.18], [0.02, 2.31, 40.18], [1.65, 4.6, 40.18], [0.02, 4.55, 37.97], [3.31, 4.6, 37.94], [4.92, 2.29, 37.96], [3.33, 2.13, 35.73], [0.08, 2.3, 35.63], [1.67, 4.58, 35.68], [0.11, 4.91, 33.24], [4.01, 4.61, 34.52], [5.09, 2.46, 33.52]], "largest_force_eV_per_A": 0.043}, "notes_on_the_results": {"warnings": ["The joined cell has rearranged, moving an atom of Mg in Mg₂Ge by 1.2 Å, and another search could end elsewhere."]}, "run_times": ["structure search with the learned potential PET-MAD and D3 (170 atoms): 137 s on 16 vCPUs (Intel Xeon).", "r²SCAN+rVV10 potentials and edges of a bulk crystal in our DFT code, 2 runs (3 to 10 atoms): 4 to 11 s each on 16 vCPUs (AMD EPYC).", "HSE06 band edges of a bulk crystal in our DFT code, 2 runs (3 to 10 atoms): 9 to 13 s each on 16 vCPUs (AMD EPYC).", "r²SCAN+rVV10 relaxation of a slab in our DFT code, 3 runs (80 to 170 atoms): 75 to 700 s each on 16 vCPUs (AMD EPYC).", "r²SCAN+rVV10 single point of a slab in our DFT code, 3 runs (80 to 170 atoms): 38 to 324 s each on 16 vCPUs (AMD EPYC)."]}